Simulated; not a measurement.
{"formula": "Ga4AlSb5", "space_group": "R3m", "property": "Bader charges", "method": {"name": "r²SCAN+rVV10, with Bader's analysis of the density", "program": "our DFT code", "known_error": "In our tests on over 100 crystals, our DFT code's and VASP's mean charges of an element differed by 0.01 e in the median, and by about 0.3 e at most, in perchlorates, where our DFT code's match a calculation with all the electrons."}, "notes": ["Sites are numbered by element in the order of the structure's list, and are given only where an element's atoms differ by 0.05 e or more.", "A Bader charge is not an oxidation state: in a salt it's usually smaller, and in an alloy it also counts how the atoms share the space.", "Our own script averages the atoms' charges, and gives any maximum of the density on a bond between two like atoms of a non-metal or metalloid to those atoms.", "The values leave out spin–orbit coupling.", "The remaining notes are on the crystal's structure and ground state.", "Without spin–orbit coupling, a narrow gap in r²SCAN+rVV10 of a compound of Sb, Te, Hg or Tl can be too wide as well as too narrow.", "With spin–orbit coupling a gap in r²SCAN+rVV10 is usually too narrow, so it needn't be nearer the real one than the gap without."], "values": {"mean_charges_e": {"Ga": 0.37, "Al": 1.81, "Sb": -0.66}, "charges_of_unlike_sites_e": {"Sb1": -0.37, "Sb2": -0.37, "Sb3": -1.47, "Sb4": -0.37, "Sb5": -0.73}, "mean_basin_volumes_Å3": {"Ga": 20.7, "Al": 10.0, "Sb": 38.7}}, "structure": {"cell": {"a": 4.324, "c": 52.97}, "sites": [["Ga", "3a", 0, 0, 0], ["Ga", "3a", 0, 0, 0.2004], ["Ga", "3a", 0, 0, 0.3998], ["Ga", "3a", 0, 0, 0.6002], ["Al", "3a", 0, 0, 0.8], ["Sb", "3a", 0, 0, 0.0499], ["Sb", "3a", 0, 0, 0.2503], ["Sb", "3a", 0, 0, 0.4498], ["Sb", "3a", 0, 0, 0.6501], ["Sb", "3a", 0, 0, 0.8504]], "relaxed_in": "r²SCAN+rVV10", "starting_structure": "a guess, made by putting other elements into another crystal's structure, and relaxing or resizing it with learned potentials"}, "ground_state": {"method": "r²SCAN+rVV10", "program": "our DFT code", "energy_above_hull_meV_per_atom": 1, "magnetic_order": "none"}, "run_times": {"this_property": ["Our DFT code, r²SCAN+rVV10 single point with Bader charges (10 atoms, 169 k-points): 38 s on 4 vCPUs (AMD EPYC)."]}}